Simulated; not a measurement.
{"formula": "Pd4AlGe", "space_group": "Pmc2_1", "property": "orbital make-up of the electronic states", "method": {"name": "r²SCAN, with Löwdin's projections of the states", "program": "our DFT code", "known_error": "In our tests on 61 crystals, our DFT code and VASP agreed within 0.05 eV on a centre and 1 point on a share nine times in ten, but another choice of orbitals often changes a share by 10 to 60% of itself, and typically moves a centre by 0.1 eV, or by 0.3 for an early metal's d and 0.7 for a metal's p."}, "notes": ["Our DFT code projects the states on free atoms' orbitals, made orthogonal by Löwdin's method, and our own script averages over energy, so counts and shares are approximate.", "A shell's centre is the mean energy of the middle 80% of its filled states, over all its element's atoms, and its marks are the means around their 10% and 90% points. Its count includes its share of the bonds, so a formally empty shell has one too.", "Energies are from the Fermi level, and states are counted down to −12 eV, or −17 for Al 3p, Ge 4s and Ge 4p. A shell may have gaps between its marks, so its centre is a mean and needn't be a level. Weight in a distant band can pull a mark far out, and the centre too.", "Densities of states are of both spins, and are converged to about 5%, except beside narrow peaks and in dips. Those at the Fermi level are averaged over about 0.1 eV, so beside a steep edge they take in its tail.", "The rest of the states lies in shells that aren't named, such as most elements' outer s, or in no orbital, as between the atoms. Most metals' empty p shells aren't projected on, so their neighbours' counts and shares take in part of that weight."], "values": {"filled_shells": {"Pd 4d": {"electrons_per_atom": 9.3, "centre_eV": -3.37, "lower_mark_eV": -5.4, "upper_mark_eV": -1.6}, "Al 3p": {"electrons_per_atom": 2.0, "centre_eV": -3.86, "lower_mark_eV": -6.4, "upper_mark_eV": -0.7}, "Ge 4s": {"electrons_per_atom": 1.4, "centre_eV": -9.47, "lower_mark_eV": -10.9, "upper_mark_eV": -2.7}, "Ge 4p": {"electrons_per_atom": 2.7, "centre_eV": -4.28, "lower_mark_eV": -6.3, "upper_mark_eV": -0.7}}, "states_at_the_fermi_level_per_eV_per_atom": 0.22, "mean_states_per_eV_per_atom_in_ranges_from_the_fermi_level": {"−1.5 to 0 eV": 0.46, "−0.3 to 0 eV": 0.27, "0 to 0.3 eV": 0.19, "0 to 1.5 eV": 0.27}, "shares_at_the_fermi_level_percent": {"Pd 4d": 46, "Ge 4p": 21, "Al 3p": 17, "Ge 4s": 3, "the rest": 14}, "states_at_the_fermi_level_per_eV_per_atom_of_its_element": {"Pd 4d": 0.15, "Al 3p": 0.22, "Ge 4s": 0.036, "Ge 4p": 0.28}}, "structure": {"cell": {"a": 4.003, "b": 7.73, "c": 5.691}, "sites": [["Pd", "2a", 0, 0.0641, 0], ["Pd", "2a", 0, 0.3124, 0.3815], ["Pd", "2b", 0.5, 0.1854, 0.6936], ["Pd", "2b", 0.5, 0.4462, 0.0823], ["Al", "2a", 0, 0.3706, 0.8137], ["Ge", "2b", 0.5, 0.137, 0.2575]], "relaxed_in": "r²SCAN", "starting_structure": "a guess, made by putting other elements into another crystal's structure, and relaxing or resizing it with learned potentials"}, "ground_state": {"method": "r²SCAN", "program": "our DFT code", "energy_above_hull_meV_per_atom": 4, "magnetic_order": "none"}, "notes_on_the_results": {"notes": ["Within 1.5 eV of the Fermi level the density of states, per eV and atom and averaged over about 0.1 eV, is highest (0.85) at the lower end of that range. Within 1.5 eV of the Fermi level it is lowest (0.18) at +0.20 eV."]}, "run_times": {"this_property": ["Our DFT code, r²SCAN single point with density of states (12 atoms, 270 k-points, 1,728-point k-mesh for the density of states): 62 s on 16 vCPUs (AMD EPYC)."]}}